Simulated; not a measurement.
{"formula": "Ba2CrH7", "space_group": "C2/c", "property": "Bader charges", "method": {"name": "r²SCAN, with Bader's analysis of the density", "program": "our DFT code", "known_error": "In our tests on over 100 crystals, our DFT code's and VASP's mean charges of an element differed by 0.01 e in the median, and by about 0.3 e at most, in perchlorates, where our DFT code's match a calculation with all the electrons."}, "notes": ["Sites are numbered by element in the order of the structure's list, and are given only where an element's atoms differ by 0.05 e or more.", "A Bader charge is not an oxidation state: in a salt it's usually smaller, and in an alloy it also counts how the atoms share the space.", "Our own script averages the atoms' charges, and gives any maximum of the density on a bond between two like atoms of a non-metal or metalloid to those atoms.", "The remaining notes are on the crystal's structure and ground state.", "r²SCAN can choose the wrong magnetic order, or give one to a crystal that really has none."], "caution": "The crystal's structure or ground state is in some doubt; see the notes after the results.", "structure": {"cell": {"a": 14.396, "b": 10.292, "c": 8.572, "beta": 114.04}, "sites": [["Ba", "8f", 0.0945, 0.1663, 0.025], ["Ba", "8f", 0.1435, 0.4279, 0.475], ["Cr", "8f", 0.1738, 0.1466, 0.7002], ["H", "8f", 0.0551, 0.399, 0.1266], ["H", "8f", 0.0825, 0.0476, 0.718], ["H", "8f", 0.1029, 0.151, 0.4809], ["H", "8f", 0.1024, 0.2788, 0.7216], ["H", "8f", 0.2375, 0.0088, 0.6866], ["H", "8f", 0.2368, 0.2548, 0.3259], ["H", "8f", 0.2459, 0.1447, 0.9166]], "relaxed_in": "r²SCAN", "starting_structure": "a guess, made by putting other elements into another crystal's structure, and relaxing or resizing it with learned potentials"}, "values": {"mean_charges_e": {"Ba": 1.49, "Cr": 1.24, "H": -0.6}, "charges_of_unlike_sites_e": {"H1": -0.72, "H2": -0.57, "H3": -0.58, "H4": -0.59, "H5": -0.59, "H6": -0.59, "H7": -0.58}, "mean_basin_volumes_Å3": {"Ba": 27.4, "Cr": 10.9, "H": 11.3}}, "ground_state": {"method": "r²SCAN", "program": "our DFT code", "energy_above_hull_meV_per_atom": 0, "magnetic_order": "antiferromagnetic"}, "notes_on_the_results": {"notes": ["The remaining notes are on the crystal's structure and ground state.", "Without a U, the gap in r²SCAN of a compound with moments on an open d shell can be several times too narrow."]}, "run_times": {"this_property": ["Our DFT code, r²SCAN single point with Bader charges (80 atoms, 40 k-points, spin-polarised): 62 s on 16 vCPUs (AMD EPYC)."]}}